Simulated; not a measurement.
{"material": "Fm-3m Xe(100) on P-4m2 HgCdTe₂(001) [zincblende (100)]", "family": "junctions of semiconductors and insulators", "design": {"substrate": "HgCdTe2", "film": "Xe", "fit": 1}, "method": "One abrupt interface between two stoichiometric slabs in vacuum, at 0 K, with the film strained to the substrate. Indices are on the axes of each space group's standard setting. Each crystal was relaxed beforehand in r²SCAN+rVV10 in VASP. The learned potential PET-MAD ranked its faces and endings, and with D3 chose the arrangement, and but for magnetic metals and some other magnets set the film's thinning and inner displacements and each slab's far face, which DFT holds as they are. r²SCAN+rVV10 in our DFT code (PAW, 480 eV, dipole correction) relaxed up to 6 Å on each side of the interface, and the same atoms of each slab alone, for up to three pairs of endings. The values are those of the pair with the highest work of separation less the cost of its two cuts, which is the potential's less what the bare slabs gain in DFT. Band edges are those of the unstrained bulk crystals in HSE06, plus any spin–orbit shift from r²SCAN in VASP, lined up by the atoms' potentials in each slab's middle, and followed to the interface along any field there.", "check_against_measurements": {"summary": "The valence offsets were compared with published measurements on 103 pairs, whatever face was measured, and the conduction offsets on 40, many of them derived from measured gaps. They were 0.91 and 0.93 eV off (root mean square). Half of the valence offsets were within 0.38 eV, but 19 missed by over 1 eV, and the worst by 3.9 eV. Sorted afterwards, those with a face that is said to be made neutral by a partly filled plane, or with a warning of a field, did no better than predicting no change, and those with a gap of over 6 eV were about 1.2 eV off. The work and the dipole are unchecked. About a fifth of the library was added after this comparison: most of its magnets, ordered alloys and semimetals, every crystal of over 24 atoms, and those with Pr, Nd or a noble gas.", "properties": {"valence offset": {"bar": "missed, with a mean error in a change of 0.92 eV, against a bar of 0.35 and 1.76 for predicting no change", "least_change_taken_as_resolved": "0.95 eV"}, "conduction offset": {"bar": "missed, with a mean error in a change of 0.70 eV, against a bar of 0.35 and 1.42 for predicting no change", "least_change_taken_as_resolved": "0.95 eV"}}}, "warnings": ["Spin–orbit coupling may close or invert HgCdTe₂'s gap, which these edges don't allow for, so they may be out by a few tenths of an eV.", "Under this face, HgCdTe₂'s ordered cell has planes with unlike shares of Hg and Cd, where a random alloy's are alike. So its bare levels and the values belong to this ordering and ending, and needn't be the alloy's.", "HgCdTe₂ is a small ordered cell, which stands for a crystal whose mixed atoms are usually disordered. Its gap and band edges may differ from a random one's by a few tenths of an eV.", "Nothing tests how far the two crystals would react in time, or whether this interface could be grown. Other faces, endings or oxygen contents can give very different values."], "caution": "Some of these results are doubtful; see the notes after them.", "substrate": {"formula": "HgCdTe2", "space_group": "P-4m2", "lattice_lengths_A": [4.609, 4.609, 6.555], "face": "(001)", "cells_in_the_ending": 2, "outer_planes_before_relaxing": "Hg, Te₂ at 1.6 Å", "on_the_relaxed_bare_face": "each element's outermost atom lies at a depth of 0.0 Å for Hg, 0.1 Å for Te and 1.8 Å for Cd", "hse06_gap_eV": 0.43, "r2scan_rvv10_gap_without_spin_orbit_coupling_eV": 0.29, "spin_orbit_coupling_included": true, "bare_ionisation_energy_eV": 5.07, "bare_electron_affinity_eV": 4.63}, "film": {"formula": "Xe", "space_group": "Fm-3m", "lattice_lengths_A": [6.121, 6.121, 6.121], "face": "(100)", "cells_in_the_ending": 1, "outer_planes_before_relaxing": "Xe, Xe at 3.1 Å", "note": "The lattice lengths are the unstrained crystal's, and the bare levels the strained film's.", "hse06_gap_eV": 6.97, "r2scan_rvv10_gap_without_spin_orbit_coupling_eV": 6.83, "spin_orbit_coupling_included": true, "bare_ionisation_energy_eV": 7.94, "bare_electron_affinity_eV": 0.97}, "fit": "5 cells of Xe(100) on 4 of HgCdTe₂(001), with [031] along [010], in 85.0 Å² and 94 atoms; the film is strained by −4.8% and −4.8% in the plane and +5.5% along its normal", "values": {"valence_offset_eV": -2.97, "conduction_offset_eV": 3.56, "work_of_separation_J_per_m2": 0.13, "shortest_distance_across_A": 4.09, "interface_dipole_eV": -0.1, "alignment": "straddling (type I), with the lower conduction edge in HgCdTe₂ and the higher valence edge in HgCdTe₂"}, "standard_errors": {}, "definitions": {"valence_offset_eV": "The film's valence edge less the substrate's.", "conduction_offset_eV": "The film's conduction edge less the substrate's.", "work_of_separation_J_per_m2": "The energy to part the interface into two relaxed slabs, with the film still strained.", "shortest_distance_across_A": "The shortest distance between an atom of the substrate and one of the film.", "interface_dipole_eV": "How far joining raises the film's levels against the substrate's, from where a common vacuum level puts them."}, "search": ["the learned potential PET-MAD, with D3's dispersion, relaxed 32 placings, and has a work of separation of 0.11 J/m² for this one", "HgCdTe₂(001) is made neutral by a partly filled outer plane, and ends, before relaxing and in 2 cells of its face, in Hg, Te₂ at 1.6 Å", "HgCdTe₂'s indices are on its ordered cell's axes, and its (001) is the (100) face of its parent zincblende"], "other_endings": [], "bonding": "shortest distance across 4.09 Å (Xe–Hg, the film's atom first); contacts within 1.17 times their covalent radii and 0.7 Å of both atoms' shortest: none", "structure": {"cell_A": [[0.0, 9.218, 0.0], [-9.218, 0.0, 0.0], [0.0, 0.0, 57.6]], "symbols": "Hg Te Te Cd Cd Te Te Hg Hg Te Te Cd Cd Te Te Hg Hg Te Te Cd Cd Te Te Hg Hg Te Te Cd Cd Te Te Hg Hg Te Te Cd Cd Te Te Hg Hg Te Te Cd Cd Te Te Hg Hg Te Te Cd Cd Te Te Hg Hg Te Te Cd Cd Te Te Hg Xe Xe Xe Xe Xe Xe Xe Xe Xe Xe Xe Xe Xe Xe Xe Xe Xe Xe Xe Xe Xe Xe Xe Xe Xe Xe Xe Xe Xe Xe", "substrate_atoms": 64, "positions_from_the_learned_potential_A": [[-9.22, 0.0, 7.04], [-9.22, 6.58, 7.15], [-0.0, 2.63, 7.16], [-6.91, 2.3, 8.85], [-6.92, 6.9, 8.85], [-6.9, 4.6, 10.49], [-2.32, 4.6, 10.48], [0.0, 0.0, 12.13], [0.0, 4.61, 12.13], [-0.0, 6.91, 13.78], [0.0, 2.3, 13.78], [-6.91, 2.3, 15.41], [-6.91, 6.91, 15.41], [-6.91, 4.61, 17.04], [-2.3, 4.61, 17.04], [0.0, 0.0, 18.69], [0.0, 4.61, 18.69], [-0.0, 6.91, 20.33], [0.0, 2.3, 20.33], [-6.91, 2.3, 21.97], [-6.91, 6.91, 21.97], [-6.91, 4.61, 23.6], [-2.3, 4.61, 23.6], [0.0, 0.0, 25.24], [0.0, 4.61, 25.24], [-0.0, 6.9, 26.88], [-0.01, 2.32, 26.88], [-6.92, 2.29, 28.51], [-6.92, 6.91, 28.51], [-6.61, 4.6, 30.21], [-2.65, 4.61, 30.2], [-0.02, 4.59, 30.32], [-4.61, 4.61, 7.04], [-4.61, 1.98, 7.15], [-4.61, 7.24, 7.16], [-2.3, 6.91, 8.85], [-2.31, 2.3, 8.85], [-2.29, 9.21, 10.49], [-6.93, 9.21, 10.48], [-4.61, 4.61, 12.13], [-4.61, 0.0, 12.13], [-4.61, 2.3, 13.78], [-4.61, 6.91, 13.78], [-2.3, 6.91, 15.41], [-2.3, 2.3, 15.41], [-2.3, 0.0, 17.04], [-6.91, 0.0, 17.04], [-4.61, 4.61, 18.69], [-4.61, 0.0, 18.69], [-4.61, 2.3, 20.33], [-4.61, 6.91, 20.33], [-2.3, 6.91, 21.97], [-2.3, 2.3, 21.97], [-2.3, 0.0, 23.6], [-6.91, 0.0, 23.6], [-4.61, 4.61, 25.24], [-4.61, 0.0, 25.24], [-4.62, 2.29, 26.88], [-4.61, 6.93, 26.89], [-2.31, 6.92, 28.51], [-2.31, 2.3, 28.51], [-1.97, 0.0, 30.21], [-7.23, 9.21, 30.23], [-4.6, 9.21, 30.32], [-0.77, 7.34, 50.56], [-3.53, 8.26, 47.25], [-0.76, 7.35, 43.97], [-3.52, 8.27, 40.74], [-0.75, 7.35, 37.5], [-3.53, 8.2, 34.24], [-6.3, 9.19, 50.56], [-9.06, 0.88, 47.25], [-6.29, 9.19, 43.97], [-9.05, 0.89, 40.74], [-6.29, 9.19, 37.42], [-9.09, 0.92, 34.12], [-8.14, 3.65, 50.56], [-1.68, 4.57, 47.25], [-8.13, 3.66, 43.97], [-1.68, 4.58, 40.74], [-8.11, 3.64, 37.47], [-1.65, 4.58, 34.37], [-4.45, 5.5, 50.56], [-7.21, 6.41, 47.25], [-4.44, 5.5, 43.97], [-7.21, 6.43, 40.74], [-4.46, 5.49, 37.48], [-7.23, 6.43, 34.14], [-2.61, 1.81, 50.56], [-5.37, 2.73, 47.25], [-2.6, 1.82, 43.97], [-5.37, 2.74, 40.74], [-2.62, 1.8, 37.48], [-5.31, 2.7, 33.94]], "relaxed_positions_A": [[-9.22, 0.0, 7.04], [-9.22, 6.58, 7.15], [-0.0, 2.63, 7.16], [-6.91, 2.3, 8.85], [-6.92, 6.9, 8.85], [-6.9, 4.6, 10.49], [-2.32, 4.6, 10.48], [0.0, 0.0, 12.13], [0.0, 4.61, 12.13], [0.0, 6.91, 13.78], [0.0, 2.3, 13.78], [-6.91, 2.3, 15.41], [-6.91, 6.91, 15.41], [-6.91, 4.61, 17.04], [-2.3, 4.61, 17.04], [0.0, 0.0, 18.69], [0.0, 4.61, 18.69], [0.0, 6.91, 20.33], [0.0, 2.3, 20.33], [-6.91, 2.3, 21.97], [-6.91, 6.91, 21.97], [-6.91, 4.61, 23.6], [-2.3, 4.61, 23.6], [0.0, 0.0, 25.24], [0.0, 4.61, 25.24], [-0.0, 6.9, 26.88], [-0.0, 2.32, 26.88], [-6.92, 2.29, 28.54], [-6.92, 6.91, 28.54], [-6.6, 4.6, 30.22], [-2.67, 4.61, 30.21], [-0.03, 4.6, 30.37], [-4.61, 4.61, 7.04], [-4.61, 1.98, 7.15], [-4.61, 7.24, 7.16], [-2.3, 6.91, 8.85], [-2.31, 2.3, 8.85], [-2.29, 9.21, 10.49], [-6.93, 9.21, 10.48], [-4.61, 4.61, 12.13], [-4.61, 0.0, 12.13], [-4.61, 2.3, 13.78], [-4.61, 6.91, 13.78], [-2.3, 6.91, 15.41], [-2.3, 2.3, 15.41], [-2.3, 0.0, 17.04], [-6.91, 0.0, 17.04], [-4.61, 4.61, 18.69], [-4.61, 0.0, 18.69], [-4.61, 2.3, 20.33], [-4.61, 6.91, 20.33], [-2.3, 6.91, 21.97], [-2.3, 2.3, 21.97], [-2.3, 0.0, 23.6], [-6.91, 0.0, 23.6], [-4.61, 4.61, 25.24], [-4.61, 0.0, 25.24], [-4.62, 2.29, 26.88], [-4.62, 6.93, 26.88], [-2.31, 6.92, 28.53], [-2.31, 2.31, 28.52], [-1.96, 0.01, 30.22], [-7.25, 9.21, 30.25], [-4.6, 9.22, 30.38], [-0.77, 7.34, 50.46], [-3.53, 8.25, 47.16], [-0.76, 7.34, 43.88], [-3.52, 8.26, 40.65], [-0.74, 7.36, 37.45], [-3.54, 8.18, 34.19], [-6.3, 9.18, 50.46], [-9.06, 0.88, 47.16], [-6.29, 9.18, 43.88], [-9.05, 0.89, 40.65], [-6.28, 9.2, 37.4], [-9.1, 0.92, 34.09], [-8.14, 3.65, 50.46], [-1.68, 4.56, 47.16], [-8.13, 3.65, 43.88], [-1.68, 4.58, 40.65], [-8.11, 3.64, 37.44], [-1.64, 4.57, 34.36], [-4.45, 5.49, 50.46], [-7.21, 6.41, 47.16], [-4.44, 5.5, 43.88], [-7.21, 6.42, 40.65], [-4.46, 5.5, 37.43], [-7.23, 6.45, 34.12], [-2.61, 1.81, 50.46], [-5.37, 2.72, 47.16], [-2.6, 1.81, 43.88], [-5.37, 2.73, 40.65], [-2.61, 1.82, 37.45], [-5.31, 2.68, 33.9]], "largest_force_eV_per_A": 0.036}, "notes_on_the_results": {"known_limit": "Our DFT code often warns that a k-mesh, which is shifted off Γ, lacks the crystal's symmetry. For 107 bulk crystals with that warning, the HSE06 gaps were within 0.1 eV of VASP's. Its effect on the slabs is untested. ", "warnings": ["HgCdTe₂'s bare levels, and so the dipole, are those of its partly filled plane, and may be far from a real surface's. So may the line-up, where the crystals hardly bond.", "The joined cell has rearranged, moving an atom of Hg in HgCdTe₂ by 1.4 Å, and another search could end elsewhere.", "Alone, the slab of HgCdTe₂ has rearranged, moving an atom of Hg by 1.5 Å, much as in the joined cell. Its bare levels are that slab's, and the work is measured against it."]}, "run_times": ["structure search with the learned potential PET-MAD and D3 (94 atoms): 153 s on 16 vCPUs (Intel Xeon).", "r²SCAN+rVV10 potentials and edges of a bulk crystal in our DFT code, 2 runs (1 to 4 atoms): 4 s each on 16 vCPUs (AMD EPYC).", "HSE06 band edges of a bulk crystal in our DFT code, 2 runs (1 to 4 atoms): 6 to 8 s each on 16 vCPUs (AMD EPYC).", "r²SCAN+rVV10 relaxation of a slab in our DFT code, 3 runs (30 to 94 atoms): 24 to 242 s each on 16 vCPUs (Intel Xeon).", "r²SCAN+rVV10 single point of a slab in our DFT code, 3 runs (30 to 94 atoms): 9 to 78 s each on 16 vCPUs (Intel Xeon)."]}